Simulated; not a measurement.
{"series": "Local modes of C_Si–Te_Si in silicon, by charge", "what_changes": "the charge", "about": "These values are gathered from the members' own records, and the series may have further members that aren't given here. A pair of members is compared in the methods that have both. The methods disagree on it if two put it in opposite orders, each by more than any stated margin, and it's otherwise too close to tell if one is within that margin. Signs are counted likewise. A percentage is null where the mean size is within the margin. Agreement between methods doesn't show that they're right.", "quantities": [{"quantity": "the harmonic wavenumber of the highest local vibrational mode of the defect's light atoms and their neighbours, in cm⁻¹", "methods_and_checks": ["Plane-wave PAW DFT in VASP, by finite displacements, in cells of 64 to 224 sites. Each method relaxes the defect itself, on one fixed lattice. A mode counts as local only outside the host's phonon bands, so a defect with none may still vibrate faster than one whose mode lies in a gap between them. Another method's value is for the mode that is highest in r²SCAN, though it may not be that method's own highest. It's r²SCAN's value times their ratio, which may be from a smaller cell or fewer k-points. A small v is a vacancy. For modes of heavier atoms, r²SCAN passed a check against 45 measured lines in semiconductors, with none in an oxide. It found no mode for one. Its harmonic values of the rest were 2.0% off on average and 9% at worst, and its changes between defects in one host were 8% off, with the right sign in 269 of the 270 that were over 3%. HSE06 was about 2% off, and PBEsol and RPBE 3 to 4% too low."], "members": [{"member": "0", "note": "In r²SCAN it lies 49% above the host's phonon bands. The light atom with the largest share is C (81%), which is nearest to Si at 1.87 Å and Si at 1.87 Å.", "r²SCAN": 775.0, "HSE06": 793.0, "PBEsol": 768.0, "RPBE": 765.0}, {"member": "+1", "note": "In r²SCAN it lies 36% above the host's phonon bands. The light atom with the largest share is C (80%), which is nearest to Si at 1.92 Å and Si at 1.92 Å.", "r²SCAN": 708.0, "HSE06": 717.0, "PBEsol": 727.0, "RPBE": 706.0}], "agreement": {"margin": 10.0, "all methods": {"on_each_member's_sign": {"agree": 2, "disagree": 0}, "on_each_pair's_order": {"agree": 1, "disagree": 0}}, "HSE06 against r²SCAN": {"on_each_member's_sign": {"agree": 2, "disagree": 0}, "on_each_pair's_order": {"agree": 1, "disagree": 0}, "mean_difference": 13.5, "mean_absolute_difference_as_percent_of_the_mean_size": 1.8, "mean_absolute_difference_in_changes_between_members_as_percent_of_their_mean_size": 13.4}, "PBEsol against r²SCAN": {"on_each_member's_sign": {"agree": 2, "disagree": 0}, "on_each_pair's_order": {"agree": 1, "disagree": 0}, "mean_difference": 6.0, "mean_absolute_difference_as_percent_of_the_mean_size": 1.8, "mean_absolute_difference_in_changes_between_members_as_percent_of_their_mean_size": 38.8}, "RPBE against r²SCAN": {"on_each_member's_sign": {"agree": 2, "disagree": 0}, "on_each_pair's_order": {"agree": 1, "disagree": 0}, "mean_difference": -6.0, "mean_absolute_difference_as_percent_of_the_mean_size": 0.8, "mean_absolute_difference_in_changes_between_members_as_percent_of_their_mean_size": 11.9}}}]}